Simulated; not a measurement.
{"property": "binding of a point defect to a dislocation", "host": "Pt", "host_structure": "fcc", "dislocation": "1/2⟨110⟩ 60° dislocation", "burgers_vector": "1/2⟨110⟩, 2.77 Å long", "line": "⟨110⟩", "glide_plane": "{111}", "defect": "Pd in place of Pt", "series": ["Substitutes for Pt, and its vacancy, at the 1/2⟨110⟩ 60° dislocation in Pt, by defect", "Pd in place of Pt at the dislocations of Pt, by dislocation", "Substitutional Pd at the 1/2⟨110⟩ 60° dislocation in fcc elements, by host"], "definition": "The defect's energy in the perfect crystal less that at its best place found at the core, each over the same cell without it, so that a positive value means attraction. The defect is defined by the atoms added and removed, and may take any shape.", "cell": "A periodic cell of 630 atoms, 8.3 Å long along the line, has two straight dislocations of opposite sign. Each lies 22 Å from the nearest other, and the cell was strained to cancel its mean normal stresses across the line, which leaves shear stresses of up to 0.9 GPa. Like dislocations repeat every 42 Å on a glide plane, which makes a split or spread core narrower than a lone one. One dislocation takes the defect.", "method": "Plane-wave PAW DFT in our DFT code, at 0 K, with no vibrations or spin–orbit coupling. Every run has a cutoff of 330 eV (the middle of its fade, and below the program's default for many elements), with our DFT code's larger frozen core for Pt, and Gaussian smearing of 0.25 eV. PBEsol relaxed the structures, at its own lattice. The values in r²SCAN and RPBE are single points on those, scaled to each one's own volume. Each supercell's energy follows our DFT code's search for lower electronic states, magnetic ones included. The reference is a perfect supercell of 243 atoms with the same length along the line. Forces are under 0.02 eV/Å, with the atoms over 11 Å across the line from the defect held, on a 1×1×2 k-mesh that is shifted by a quarter step. Half-shifted meshes of 2×2×8 and 3×3×8 in the two cells, run from the same moments with no new search, change PBEsol's binding by +0.00 eV, which is added to each method's value. They also decide between places within 0.08 eV.", "search": "At the core the learned potential PET-MAD made 37 relaxations, from unlike sites and from random leaps. DFT relaxed 5 structures: the lowest of those and some sites picked for their strain or bonding. The perfect crystal was searched likewise, with 1 in DFT.", "known_errors": "This kind of calculation narrowly missed its check against measurements. r²SCAN gave 9 of 13 bindings within a factor of 1.5 (median error 18%), while H in Al, N in Fe, O in Ta and Ag in Al were 36 to 70% too weak. Differences between like cases had 13 of 16 signs right, but a median error of 53%, where 50% was allowed. That covers only the hosts Al, Fe, Ni, Cu, Ag, Ta and W. In a test with embedded-atom potentials, this cell bound a vacancy 15% more strongly in Al and 26% more strongly in Cu than a cell over twice as wide. In 5 DFT repeats, a line at least half as long again changed the binding by 0.015 eV (3%) on average. In 11 random cases, a search twice as wide and from another seed changed none by over 0.03 eV (3%). On nine bindings in Al, Cu, Mo and W, eight of them in smaller cells, r²SCAN in VASP differed by 0.012 eV (2%) on average, and by at most 0.035 eV (9%). On 27 in Al, Nb and Ta it differed by 0.029 eV (4%) on average, and most for Fe, whose moments differed too: by 0.12 eV (14%) in Ta, and by 0.23 eV in Nb, where our DFT code found no binding. In 58 tests of r²SCAN, PBEsol and RPBE on small cells, these settings gave forces within 0.5% of those at 600 eV with the default cores.", "binding_energy_eV": {"PBEsol": 0.03, "r²SCAN": 0.05, "RPBE": 0.06}, "agreement": "At least one is within 0.03 eV of zero, so the sign is unsure. They span 0.03 eV, or 64% of their mean size.", "by_place": {"about": "PBEsol's binding at each unlike place that it relaxed, on the relaxations' mesh, plus the finer meshes' change of the best place's binding. So the other rows can be 0.1 eV off.", "columns": ["x from the core's middle (Å)", "y", "the clean site's volume (% over the crystal's)", "nearest atoms", "binding (eV)"], "rows": [[-1.7, 1.9, 7.4, "12 Pt at 2.70–3.03 Å", 0.03], [1.0, 2.0, 7.7, "12 Pt at 2.69–3.29 Å", 0.01], [-7.7, -11.7, -0.2, "12 Pt at 2.74–2.81 Å", 0.0, "between the dislocations"], [-2.0, -0.4, -1.8, "12 Pt at 2.62–3.27 Å", -0.05], [2.5, -0.4, -0.4, "11 Pt at 2.60–2.82 Å", -0.05]]}, "structures_in_PBEsol": {"about": "Of the main states. Atoms are given in Å from the guest, with z along the line, and at the core y normal to {111}. The crystal's nearest neighbours are 2.77 Å apart. A Löwdin charge depends on its basis, and suits only a comparison of the two places.", "clean_core": {"atoms_unlike_the_crystal's_by_common_neighbour_analysis_in_2.77_ang_of_line": {"hcp": 4, "other": 3}}, "at_the_core": {"ang_from_the_core's_middle": 2.6, "side": "away from the extra half-plane (stretched)", "clean_site's_Voronoi_volume_percent_over_the_crystal's": 7.4, "nearest_atoms": "12 Pt at 2.70–3.03 Å", "ang_off_its_site": 0.03, "host_atoms_that_moved_over_0.3_bonds": 0, "Lowdin_charge_e": 0.16, "moment_added_to_the_cell_muB": 0.0, "atoms": ["Pd 0.00 0.00 0.00", "Pt -0.30 -2.32 1.34", "Pt -0.88 2.19 -1.31", "Pt -0.30 -2.32 -1.44", "Pt 1.67 2.19 0.18", "Pt -0.03 0.00 -2.77", "Pt -0.03 0.00 2.77", "Pt -0.88 2.19 1.46", "Pt 2.66 0.05 -1.30", "Pt -2.65 0.04 -1.34", "Pt 1.95 -2.26 -0.10", "Pt -2.65 0.04 1.43", "Pt 2.65 0.04 1.47", "Pt -2.56 -2.28 0.00", "Pt 1.65 2.18 -2.58", "Pt 1.96 -2.26 2.67", "Pt 1.66 2.18 2.95", "Pt -3.39 2.25 0.09", "Pt 1.96 -2.26 -2.86"]}, "in_the_perfect_crystal": {"nearest_atoms": "12 Pt at 2.76–2.77 Å", "ang_off_its_site": 0.01, "host_atoms_that_moved_over_0.3_bonds": 0, "Lowdin_charge_e": 0.17, "moment_added_to_the_cell_muB": 0.0, "atoms": ["Pd 0.00 0.00 0.00", "Pt 0.00 0.00 2.76", "Pt 0.00 0.00 -2.76", "Pt -2.40 0.00 -1.38", "Pt -1.60 -2.26 0.00", "Pt -0.80 2.26 -1.38", "Pt 1.60 2.26 0.00", "Pt 2.40 0.00 1.38", "Pt 0.80 -2.26 -1.39", "Pt 0.80 -2.26 1.38", "Pt 2.40 0.00 -1.38", "Pt -0.80 2.26 1.39", "Pt -2.40 0.00 1.39", "Pt 1.60 2.26 -2.77", "Pt -1.60 -2.26 -2.77", "Pt 3.19 -2.26 0.00", "Pt -3.20 2.26 0.00", "Pt -1.60 -2.26 2.77", "Pt 1.60 2.26 2.77"]}}, "run_times": ["PBEsol relaxation of the host alone in the dipole's cell, with a search for lower electronic states, in our DFT code (630 atoms): 167 s on one H200.", "a search of a defect's sites and shapes, with the learned potential PET-MAD, 2 runs (243 to 630 atoms): 158 to 377 s each on 16 vCPUs (AMD EPYC).", "PBEsol relaxation of the defect in the dipole's cell, with a search for lower electronic states, in our DFT code, 5 runs (630 atoms): 160 to 164 s each on one H100.", "PBEsol single point of the host alone in the dipole's cell, on a finer mesh, in our DFT code (630 atoms): 90 s on one H200.", "PBEsol single point of the defect in the dipole's cell, on a finer mesh, in our DFT code, 2 runs (630 atoms): 180 to 182 s each on one H100.", "r²SCAN single point of the defect in the dipole's cell, with a search for lower electronic states, in our DFT code (630 atoms): 276 s on one H100.", "r²SCAN single point of the host alone in the dipole's cell, with a search for lower electronic states, in our DFT code (630 atoms): 267 s on one H100.", "RPBE single point of the defect in the dipole's cell, with a search for lower electronic states, in our DFT code (630 atoms): 146 s on one H100.", "RPBE single point of the host alone in the dipole's cell, with a search for lower electronic states, in our DFT code (630 atoms): 136 s on one H100.", "PBEsol relaxation of the host alone in the perfect supercell, with a search for lower electronic states, in our DFT code (243 atoms): 576 s on 16 vCPUs (AMD EPYC).", "PBEsol relaxation of the defect in the perfect supercell, with a search for lower electronic states, in our DFT code (243 atoms): 28 s on one H100.", "PBEsol single point of the host alone in the perfect supercell, on a finer mesh, in our DFT code (243 atoms): 25 s on one H200.", "PBEsol single point of the defect in the perfect supercell, on a finer mesh, in our DFT code (243 atoms): 28 s on one H100.", "r²SCAN single point of the defect in the perfect supercell, with a search for lower electronic states, in our DFT code (243 atoms): 43 s on one H100.", "r²SCAN single point of the host alone in the perfect supercell, with a search for lower electronic states, in our DFT code (243 atoms): 1,167 s on 16 vCPUs (AMD EPYC).", "RPBE single point of the defect in the perfect supercell, with a search for lower electronic states, in our DFT code (243 atoms): 24 s on one H100.", "RPBE single point of the host alone in the perfect supercell, with a search for lower electronic states, in our DFT code (243 atoms): 668 s on 16 vCPUs (AMD EPYC)."]}